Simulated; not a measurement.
{"formula": "ScAgGa", "space_group": "Imm2", "property": "plasma frequency and Fermi velocity", "method": {"name": "r²SCAN", "program": "The DFT code and BoltzTraP2 26.3.1", "known_error": "In our tests on 28 metals, its plasma frequencies missed the measured ones by 13% in the median and were mostly too high, most of all in the magnets Fe and FeSn, at 1.7 and 2.6 times the measured."}, "notes": ["BoltzTraP2 interpolated the bands from 832 irreducible k-points. The sums over the Fermi surface are at 300 K, without spin–orbit coupling. The plasma frequency is Drude's, unscreened. All electrons are taken to have one mean free path λ, which isn't calculated. Correlations that make electrons heavier are left out."], "values": {"plasma_frequency_eV": 3.54, "rms_fermi_velocity_1e5_m_per_s": 4.81, "resistivity_times_mean_free_path_1e-16_ohm_m2": 20.2, "lowest_plasma_frequency_eV": 3.19, "highest_plasma_frequency_eV": 3.77, "resistivity_times_mean_free_path_along_best_axis_1e-16_ohm_m2": 16.1, "resistivity_times_mean_free_path_along_worst_axis_1e-16_ohm_m2": 25.0}, "structure": {"cell": {"a": 4.445, "b": 6.496, "c": 7.685}, "sites": [["Sc", "2a", 0, 0, 0], ["Sc", "2b", 0, 0.5, 0.021], ["Ag", "4d", 0, 0.2415, 0.3448], ["Ga", "4d", 0, 0.287, 0.6777]], "relaxed_in": "r²SCAN", "starting_structure": "a guess, made by putting other elements into another crystal's structure, and relaxing or resizing it with learned potentials"}, "ground_state": {"method": "r²SCAN", "program": "dft", "energy_above_hull_meV_per_atom": 0, "magnetic_order": "none"}, "notes_on_the_results": {"notes": ["The plasma frequency is 3.77 eV along b, 3.65 along a and 3.19 along c, with a root mean square of 3.54. On their own k-mesh, these sums have 0.38 states per eV and atom at the Fermi level.", "The resistivity times λ is 16.1 × 10⁻¹⁶ Ω m² along b, 21.4 along a and 25.0 along c, with a harmonic mean of 20.2."]}, "run_times": {"this_property": ["r²SCAN single point with band energies (6 atoms, 500 k-points, bands at 112 k-points): 21 s on 4 vCPUs (AMD EPYC).", "r²SCAN single point with band energies, 4 runs (6 atoms, 500 k-points): from 15 s (bands at 320 k-points) to 19 s (bands at 832 k-points) on 16 vCPUs (AMD EPYC), summing to 68 s.", "BoltzTraP2, band interpolation and Boltzmann transport, 3 runs (6 atoms, 4 bands): from 7 s (112 irreducible k-points) to 8 s (832 irreducible k-points) on 4 vCPUs (AMD EPYC), summing to 22 s.", "Together these used 21 vCPU-minutes."]}}